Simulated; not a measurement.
{"material": "P4₂/nmc HfO₂(001) on Fm-3m ScN(100)", "family": "junctions of semiconductors and insulators", "design": {"substrate": "ScN", "film": "HfO2 P4_2/nmc", "fit": 1}, "method": "One abrupt interface between two stoichiometric slabs in vacuum, at 0 K, with the film strained to the substrate. Indices are on the axes of each space group's standard setting. Each crystal was relaxed beforehand in r²SCAN+rVV10 in VASP. The learned potential PET-MAD ranked its faces and endings, and with D3 chose the arrangement, and but for magnetic metals and some other magnets set the film's thinning and inner displacements and each slab's far face, which DFT holds as they are. r²SCAN+rVV10 in our DFT code (PAW, 480 eV, dipole correction) relaxed up to 6 Å on each side of the interface, and the same atoms of each slab alone, for up to three pairs of endings. The values are those of the pair with the highest work of separation less the cost of its two cuts, which is the potential's less what the bare slabs gain in DFT. Band edges are those of the unstrained bulk crystals in HSE06, plus any spin–orbit shift from r²SCAN in VASP, lined up by the atoms' potentials in each slab's middle, and followed to the interface along any field there.", "check_against_measurements": {"summary": "The valence offsets were compared with published measurements on 103 pairs, whatever face was measured, and the conduction offsets on 40, many of them derived from measured gaps. They were 0.91 and 0.93 eV off (root mean square). Half of the valence offsets were within 0.38 eV, but 19 missed by over 1 eV, and the worst by 3.9 eV. Sorted afterwards, those with a face that is said to be made neutral by a partly filled plane, or with a warning of a field, did no better than predicting no change, and those with a gap of over 6 eV were about 1.2 eV off. The work and the dipole are unchecked. About a fifth of the library was added after this comparison: most of its magnets, ordered alloys and semimetals, every crystal of over 24 atoms, and those with Pr, Nd or a noble gas.", "properties": {"valence offset": {"bar": "missed, with a mean error in a change of 0.92 eV, against a bar of 0.35 and 1.76 for predicting no change", "least_change_taken_as_resolved": "0.95 eV"}, "conduction offset": {"bar": "missed, with a mean error in a change of 0.70 eV, against a bar of 0.35 and 1.42 for predicting no change", "least_change_taken_as_resolved": "0.95 eV"}}}, "known_limit": "Our DFT code often warns that a k-mesh, which is shifted off Γ, lacks the crystal's symmetry. For 107 bulk crystals with that warning, the HSE06 gaps were within 0.1 eV of VASP's. Its effect on the slabs is untested.", "warnings": ["Nothing tests how far the two crystals would react in time, or whether this interface could be grown. Other faces, endings or oxygen contents can give very different values."], "caution": "Some of these results are doubtful; see the notes after them.", "substrate": {"formula": "ScN", "space_group": "Fm-3m", "lattice_lengths_A": [4.503, 4.503, 4.503], "face": "(100)", "cells_in_the_ending": 1, "outer_planes_before_relaxing": "ScN, ScN at 2.3 Å", "on_the_relaxed_bare_face": "each element's outermost atom lies at a depth of 0.0 Å for N and 0.0 Å for Sc", "hse06_gap_eV": 0.92, "r2scan_rvv10_gap_without_spin_orbit_coupling_eV": 0.32, "spin_orbit_coupling_included": false, "bare_ionisation_energy_eV": 4.23, "bare_electron_affinity_eV": 3.3}, "film": {"formula": "HfO2", "space_group": "P4_2/nmc", "lattice_lengths_A": [3.564, 3.564, 5.152], "face": "(001)", "cells_in_the_ending": 1, "outer_planes_before_relaxing": "O, Hf at 1.0 Å, O at 2.1 Å, O at 2.6 Å", "on_the_relaxed_bare_face": "each element's outermost atom lies at a depth of 0.0 Å for O and 0.9 Å for Hf", "note": "The lattice lengths are the unstrained crystal's, and the bare levels the strained film's.", "hse06_gap_eV": 6.3, "r2scan_rvv10_gap_without_spin_orbit_coupling_eV": 5.16, "spin_orbit_coupling_included": true, "bare_ionisation_energy_eV": 9.04, "bare_electron_affinity_eV": 2.74}, "fit": "4 cells of HfO₂(001) on 5 of ScN(100), with [010] along [01-3], in 50.7 Å² and 184 atoms; the film is strained by −0.1% and −0.1% in the plane and +0.2% along its normal", "values": {"valence_offset_eV": -3.01, "conduction_offset_eV": 2.37, "work_of_separation_J_per_m2": 1.87, "shortest_distance_across_A": 2.05, "interface_dipole_eV": 1.8, "alignment": "straddling (type I), with the lower conduction edge in ScN and the higher valence edge in ScN"}, "standard_errors": {}, "definitions": {"valence_offset_eV": "The film's valence edge less the substrate's.", "conduction_offset_eV": "The film's conduction edge less the substrate's.", "work_of_separation_J_per_m2": "The energy to part the interface into two relaxed slabs, with the film still strained.", "shortest_distance_across_A": "The shortest distance between an atom of the substrate and one of the film.", "interface_dipole_eV": "How far joining raises the film's levels against the substrate's, from where a common vacuum level puts them."}, "search": ["the learned potential PET-MAD, with D3's dispersion, relaxed 32 placings, and has a work of separation of 1.98 J/m² for this one", "ScN ends, before relaxing and in one cell of its face, in ScN, ScN at 2.3 Å", "HfO₂ ends, before relaxing and in one cell of its face, in O, Hf at 1.0 Å, O at 2.1 Å, O at 2.6 Å"], "other_endings": [], "bonding": "shortest distance across 2.05 Å (O–Sc, the film's atom first); contacts within 1.17 times their covalent radii and 0.7 Å of both atoms' shortest: O–Sc 9.9 per nm² at 2.05–2.19 Å, Hf–N 5.9 per nm² at 2.26–2.51 Å", "structure": {"cell_A": [[3.184, 6.369, 0.0], [-6.369, 3.184, 0.0], [0.0, 0.0, 53.76]], "symbols": "Sc N Sc N Sc N Sc N Sc N Sc N Sc N Sc N Sc N Sc N Sc N Sc N Sc N Sc N Sc N Sc N Sc N Sc N Sc N Sc N Sc N Sc N Sc N Sc N Sc N Sc N Sc N Sc N Sc N Sc N Sc N Sc N Sc N Sc N Sc N Sc N Sc N Sc N Sc N Sc N Sc N Sc N Sc N Sc N Sc N Sc N Sc N Sc N Sc N Sc N O Hf O O Hf O O Hf O O Hf O O Hf O O Hf O O Hf O O Hf O O Hf O O Hf O O Hf O O Hf O O Hf O O Hf O O Hf O O Hf O O Hf O O Hf O O Hf O O Hf O O Hf O O Hf O O Hf O O Hf O O Hf O O Hf O O Hf O O Hf O", "substrate_atoms": 100, "positions_from_the_learned_potential_A": [[-1.59, 4.78, 7.17], [-3.18, 3.18, 7.15], [-3.18, 3.18, 9.35], [-1.59, 4.78, 9.33], [-1.59, 4.78, 11.57], [-3.18, 3.18, 11.57], [-3.18, 3.18, 13.82], [-1.59, 4.78, 13.82], [-1.59, 4.78, 16.07], [-3.18, 3.18, 16.07], [-3.18, 3.18, 18.32], [-1.59, 4.78, 18.32], [-1.59, 4.78, 20.57], [-3.18, 3.18, 20.57], [-3.19, 3.19, 22.8], [-1.6, 4.78, 22.79], [-1.6, 4.77, 25.04], [-3.19, 3.2, 25.01], [-3.16, 3.13, 27.26], [-1.56, 4.71, 27.33], [-1.59, 7.96, 7.17], [-3.18, 6.37, 7.15], [-3.18, 6.37, 9.35], [-1.59, 7.96, 9.33], [-1.59, 7.96, 11.57], [-3.18, 6.37, 11.57], [-3.18, 6.37, 13.82], [-1.59, 7.96, 13.82], [-1.59, 7.96, 16.07], [-3.18, 6.37, 16.07], [-3.18, 6.37, 18.32], [-1.59, 7.96, 18.32], [-1.59, 7.96, 20.57], [-3.18, 6.37, 20.57], [-3.18, 6.37, 22.8], [-1.59, 7.96, 22.79], [-1.6, 7.96, 25.03], [-3.17, 6.36, 25.04], [-3.19, 6.4, 27.29], [-1.63, 7.98, 27.31], [-4.78, 4.78, 7.17], [-3.18, 9.55, 7.15], [-6.37, 3.18, 9.35], [-4.78, 4.78, 9.33], [-4.78, 4.78, 11.57], [0.0, 0.0, 11.57], [-6.37, 3.18, 13.82], [-4.78, 4.78, 13.82], [-4.78, 4.78, 16.07], [-6.37, 3.18, 16.07], [-6.37, 3.18, 18.32], [-4.78, 4.78, 18.32], [-4.78, 4.78, 20.57], [-6.37, 3.18, 20.57], [-6.37, 3.18, 22.79], [-4.77, 4.78, 22.79], [-4.76, 4.78, 25.04], [-6.35, 3.19, 24.98], [3.13, 6.38, 27.16], [-4.75, 4.85, 27.3], [1.59, 4.78, 7.17], [0.0, 3.18, 7.15], [0.0, 3.18, 9.35], [1.59, 4.78, 9.33], [1.59, 4.78, 11.57], [0.0, 3.18, 11.57], [0.0, 3.18, 13.82], [1.59, 4.78, 13.82], [1.59, 4.78, 16.07], [0.0, 3.18, 16.07], [0.0, 3.18, 18.32], [1.59, 4.78, 18.32], [1.59, 4.78, 20.57], [0.0, 3.18, 20.57], [0.0, 3.18, 22.79], [1.59, 4.78, 22.78], [1.59, 4.77, 25.01], [0.01, 3.19, 25.0], [0.02, 3.16, 27.22], [1.6, 4.82, 27.19], [-1.59, 1.59, 7.17], [0.0, 6.37, 7.15], [0.0, 6.37, 9.35], [-1.59, 1.59, 9.33], [-1.59, 1.59, 11.57], [0.0, 6.37, 11.57], [0.0, 6.37, 13.82], [-1.59, 1.59, 13.82], [-1.59, 1.59, 16.07], [0.0, 6.37, 16.07], [0.0, 6.37, 18.32], [-1.59, 1.59, 18.32], [-1.59, 1.59, 20.57], [0.0, 6.37, 20.57], [-0.01, 6.37, 22.79], [-1.6, 1.59, 22.77], [-1.6, 1.6, 25.0], [-0.03, 6.36, 25.0], [0.02, 6.38, 27.19], [-1.63, 1.55, 27.12], [-4.41, 3.51, 46.61], [-3.61, 5.1, 45.67], [1.17, 2.72, 44.73], [-4.41, 3.51, 44.0], [0.36, 1.1, 43.03], [1.17, 2.69, 42.03], [-4.4, 3.48, 41.43], [-3.61, 5.07, 40.42], [1.17, 2.69, 39.38], [-4.4, 3.48, 38.88], [0.37, 1.09, 37.84], [1.17, 2.69, 36.8], [-4.4, 3.48, 36.29], [-3.61, 5.07, 35.25], [1.14, 2.61, 34.17], [-4.28, 3.48, 33.75], [0.4, 1.17, 32.78], [1.3, 2.61, 31.59], [-4.81, 3.43, 31.22], [-4.77, 4.93, 29.71], [0.01, 3.12, 29.3], [-2.82, 6.7, 46.61], [-2.02, 8.29, 45.67], [2.76, 5.9, 44.73], [-2.81, 6.69, 44.0], [1.95, 4.29, 43.03], [2.77, 5.87, 42.03], [-2.8, 6.66, 41.43], [-2.01, 8.26, 40.42], [2.76, 5.87, 39.38], [-2.81, 6.67, 38.88], [1.97, 4.28, 37.84], [2.76, 5.87, 36.8], [-2.81, 6.67, 36.29], [-2.01, 8.26, 35.25], [2.81, 6.0, 34.1], [-2.85, 6.72, 33.58], [1.86, 4.18, 32.64], [-3.56, 8.1, 31.03], [-2.99, 6.09, 29.43], [-1.77, 8.1, 29.87], [-6.2, 3.34, 29.19], [-1.23, 1.92, 46.61], [-0.42, 3.51, 45.67], [-2.01, 4.31, 44.73], [-1.22, 1.91, 44.0], [-2.82, 2.69, 43.03], [-2.01, 4.28, 42.03], [-1.21, 1.89, 41.43], [-0.42, 3.48, 40.42], [-2.01, 4.28, 39.38], [-1.22, 1.89, 38.88], [-2.81, 2.69, 37.84], [-2.01, 4.28, 36.8], [-1.22, 1.89, 36.29], [-0.42, 3.48, 35.25], [-1.92, 4.5, 34.29], [-1.29, 2.11, 33.73], [-2.91, 2.61, 32.52], [-2.14, 4.31, 31.62], [-1.3, 1.31, 31.43], [-1.4, 4.55, 29.65], [-3.26, 3.3, 29.32], [0.37, 5.1, 46.61], [1.17, 6.69, 45.67], [-0.42, 7.49, 44.73], [0.37, 5.1, 44.0], [-1.23, 5.88, 43.03], [-0.42, 7.46, 42.03], [0.38, 5.07, 41.43], [1.17, 6.67, 40.42], [-0.42, 7.46, 39.38], [0.37, 5.07, 38.88], [-1.22, 5.87, 37.84], [-0.42, 7.46, 36.8], [0.37, 5.07, 36.29], [1.17, 6.67, 35.25], [-0.43, 7.39, 34.18], [0.47, 5.05, 33.82], [-1.14, 5.77, 32.8], [-0.83, 7.48, 31.6], [0.26, 5.1, 31.3], [1.51, 6.28, 30.17], [-0.34, 6.43, 29.26]], "relaxed_positions_A": [[-1.59, 4.78, 7.17], [-3.18, 3.18, 7.15], [-3.18, 3.18, 9.35], [-1.59, 4.78, 9.33], [-1.59, 4.78, 11.57], [-3.18, 3.18, 11.57], [-3.18, 3.18, 13.82], [-1.59, 4.78, 13.82], [-1.59, 4.78, 16.07], [-3.18, 3.18, 16.07], [-3.18, 3.18, 18.32], [-1.59, 4.78, 18.32], [-1.59, 4.78, 20.57], [-3.18, 3.18, 20.57], [-3.19, 3.19, 22.81], [-1.6, 4.77, 22.81], [-1.6, 4.77, 25.06], [-3.2, 3.19, 25.05], [-3.17, 3.13, 27.31], [-1.56, 4.7, 27.39], [-1.59, 7.96, 7.17], [-3.18, 6.37, 7.15], [-3.18, 6.37, 9.35], [-1.59, 7.96, 9.33], [-1.59, 7.96, 11.57], [-3.18, 6.37, 11.57], [-3.18, 6.37, 13.82], [-1.59, 7.96, 13.82], [-1.59, 7.96, 16.07], [-3.18, 6.37, 16.07], [-3.18, 6.37, 18.32], [-1.59, 7.96, 18.32], [-1.59, 7.96, 20.57], [-3.18, 6.37, 20.57], [-3.18, 6.37, 22.81], [-1.59, 7.96, 22.81], [-1.6, 7.96, 25.04], [-3.17, 6.36, 25.08], [-3.19, 6.4, 27.33], [-1.63, 7.98, 27.38], [-4.78, 4.78, 7.17], [-3.18, 9.55, 7.15], [-6.37, 3.18, 9.35], [-4.78, 4.78, 9.33], [-4.78, 4.78, 11.57], [0.0, 0.0, 11.57], [-6.37, 3.18, 13.82], [-4.78, 4.78, 13.82], [-4.78, 4.78, 16.07], [-6.37, 3.18, 16.07], [-6.37, 3.18, 18.32], [-4.78, 4.78, 18.32], [-4.78, 4.78, 20.57], [-6.37, 3.18, 20.57], [-6.37, 3.19, 22.81], [-4.77, 4.78, 22.81], [-4.76, 4.78, 25.06], [-6.35, 3.19, 25.01], [3.14, 6.38, 27.21], [-4.75, 4.84, 27.36], [1.59, 4.78, 7.17], [0.0, 3.18, 7.15], [0.0, 3.18, 9.35], [1.59, 4.78, 9.33], [1.59, 4.78, 11.57], [0.0, 3.18, 11.57], [0.0, 3.18, 13.82], [1.59, 4.78, 13.82], [1.59, 4.78, 16.07], [0.0, 3.18, 16.07], [0.0, 3.18, 18.32], [1.59, 4.78, 18.32], [1.59, 4.78, 20.57], [0.0, 3.18, 20.57], [0.0, 3.18, 22.81], [1.6, 4.78, 22.8], [1.59, 4.77, 25.04], [0.01, 3.19, 25.03], [0.02, 3.16, 27.26], [1.61, 4.82, 27.23], [-1.59, 1.59, 7.17], [0.0, 6.37, 7.15], [0.0, 6.37, 9.35], [-1.59, 1.59, 9.33], [-1.59, 1.59, 11.57], [0.0, 6.37, 11.57], [0.0, 6.37, 13.82], [-1.59, 1.59, 13.82], [-1.59, 1.59, 16.07], [0.0, 6.37, 16.07], [0.0, 6.37, 18.32], [-1.59, 1.59, 18.32], [-1.59, 1.59, 20.57], [0.0, 6.37, 20.57], [-0.0, 6.37, 22.81], [-1.6, 1.59, 22.79], [-1.6, 1.6, 25.03], [-0.03, 6.36, 25.03], [0.02, 6.38, 27.23], [-1.63, 1.55, 27.16], [-4.41, 3.51, 46.64], [-3.6, 5.1, 45.69], [1.17, 2.72, 44.76], [-4.4, 3.51, 44.03], [0.37, 1.1, 43.05], [1.18, 2.69, 42.05], [-4.39, 3.48, 41.46], [-3.6, 5.08, 40.44], [1.18, 2.69, 39.4], [-4.4, 3.48, 38.9], [0.38, 1.1, 37.86], [1.18, 2.69, 36.82], [-4.4, 3.48, 36.32], [-3.6, 5.08, 35.28], [1.14, 2.6, 34.21], [-4.26, 3.47, 33.79], [0.41, 1.16, 32.81], [1.29, 2.61, 31.63], [-4.8, 3.43, 31.27], [-4.78, 4.93, 29.74], [0.01, 3.14, 29.34], [-2.81, 6.7, 46.64], [-2.01, 8.29, 45.69], [2.77, 5.9, 44.76], [-2.81, 6.69, 44.03], [1.96, 4.29, 43.05], [2.77, 5.87, 42.05], [-2.8, 6.67, 41.46], [-2.01, 8.26, 40.44], [2.77, 5.87, 39.4], [-2.8, 6.67, 38.9], [1.97, 4.28, 37.86], [2.77, 5.87, 36.82], [-2.8, 6.67, 36.32], [-2.01, 8.26, 35.28], [2.82, 6.02, 34.15], [-2.85, 6.72, 33.63], [1.86, 4.17, 32.66], [-3.54, 8.11, 31.08], [-3.0, 6.1, 29.48], [-1.77, 8.09, 29.88], [-6.19, 3.35, 29.24], [-1.22, 1.92, 46.64], [-0.42, 3.51, 45.69], [-2.01, 4.31, 44.76], [-1.22, 1.92, 44.03], [-2.82, 2.69, 43.05], [-2.01, 4.28, 42.05], [-1.21, 1.89, 41.46], [-0.42, 3.48, 40.44], [-2.01, 4.28, 39.4], [-1.21, 1.89, 38.9], [-2.8, 2.69, 37.86], [-2.01, 4.28, 36.82], [-1.21, 1.89, 36.32], [-0.42, 3.48, 35.28], [-1.9, 4.52, 34.34], [-1.29, 2.12, 33.76], [-2.91, 2.62, 32.51], [-2.12, 4.32, 31.66], [-1.29, 1.31, 31.45], [-1.42, 4.54, 29.64], [-3.25, 3.3, 29.38], [0.37, 5.11, 46.64], [1.17, 6.69, 45.69], [-0.42, 7.49, 44.76], [0.38, 5.1, 44.03], [-1.23, 5.88, 43.05], [-0.41, 7.46, 42.05], [0.39, 5.07, 41.46], [1.18, 6.67, 40.44], [-0.42, 7.46, 39.4], [0.38, 5.08, 38.9], [-1.21, 5.87, 37.86], [-0.42, 7.46, 36.82], [0.38, 5.08, 36.32], [1.18, 6.67, 35.28], [-0.43, 7.38, 34.23], [0.48, 5.04, 33.87], [-1.12, 5.77, 32.83], [-0.84, 7.48, 31.64], [0.3, 5.11, 31.38], [1.52, 6.27, 30.2], [-0.34, 6.41, 29.31]], "largest_force_eV_per_A": 0.049}, "notes_on_the_results": {"warnings": ["The joined cell has rearranged, moving an atom of O in HfO₂ by 1.8 Å, and another search could end elsewhere."]}, "run_times": ["structure search with the learned potential PET-MAD and D3 (184 atoms): 480 s on 16 vCPUs (Intel Xeon).", "r²SCAN+rVV10 potentials and edges of a bulk crystal in our DFT code, 2 runs (2 to 6 atoms): 3 to 4 s each on 16 vCPUs (AMD EPYC).", "HSE06 band edges of a bulk crystal in our DFT code, 2 runs (2 to 6 atoms): 4 to 7 s each on 16 vCPUs (AMD EPYC).", "r²SCAN+rVV10 relaxation of a slab in our DFT code, 3 runs (84 to 184 atoms): 51 to 647 s each on 16 vCPUs (AMD EPYC, Intel Xeon).", "r²SCAN+rVV10 single point of a slab in our DFT code, 3 runs (84 to 184 atoms): 85 to 434 s each on 16 vCPUs (AMD EPYC)."]}